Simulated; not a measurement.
{"formula": "Y3Zn2In9", "space_group": "Immm", "property": "plasma frequency and Fermi velocity", "method": {"name": "r²SCAN", "program": "The DFT code and BoltzTraP2 26.3.1", "known_error": "In our tests on 28 metals, its plasma frequencies missed the measured ones by 13% in the median and were mostly too high, most of all in the magnets Fe and FeSn, at 1.7 and 2.6 times the measured."}, "notes": ["BoltzTraP2 interpolated the bands from 5494 irreducible k-points. The sums over the Fermi surface are at 300 K, without spin–orbit coupling. The plasma frequency is Drude's, unscreened. All electrons are taken to have one mean free path λ, which isn't calculated. Correlations that make electrons heavier are left out."], "structure": {"cell": {"a": 4.503, "b": 11.443, "c": 13.003}, "sites": [["Y", "2a", 0, 0, 0], ["Y", "4i", 0, 0, 0.3153], ["Zn", "4h", 0, 0.1803, 0.5], ["In", "2d", 0.5, 0, 0.5], ["In", "8l", 0, 0.2858, 0.1401], ["In", "8l", 0, 0.3748, 0.354]], "relaxed_in": "r²SCAN", "starting_structure": "a guess, made by putting other elements into a known structure and scaling its cell"}, "values": {"plasma_frequency_eV": 3.63, "rms_fermi_velocity_1e5_m_per_s": 6.51, "resistivity_times_mean_free_path_1e-16_ohm_m2": 26.3, "lowest_plasma_frequency_eV": 3.28, "highest_plasma_frequency_eV": 3.93, "resistivity_times_mean_free_path_along_best_axis_1e-16_ohm_m2": 22.0, "resistivity_times_mean_free_path_along_worst_axis_1e-16_ohm_m2": 32.9}, "ground_state": {"method": "r²SCAN", "program": "dft", "energy_above_hull_meV_per_atom": 126, "magnetic_order": "none"}, "notes_on_the_results": {"notes": ["The plasma frequency is 3.93 eV along a, 3.65 along b and 3.28 along c, with a root mean square of 3.63. On their own k-mesh, these sums have 0.29 states per eV and atom at the Fermi level.", "The resistivity times λ is 22.0 × 10⁻¹⁶ Ω m² along a, 26.1 along b and 32.9 along c, with a harmonic mean of 26.3."]}, "run_times": {"this_property": ["r²SCAN single point with band energies, 13 runs (14 atoms, 135 k-points): from 12 s (bands at 44 k-points) to 1.9 min (bands at 1,831 k-points) on 16 vCPUs, summing to 13 min.", "BoltzTraP2, band interpolation and Boltzmann transport, 5 runs (14 atoms): from 2 s (7 bands, 44 irreducible k-points) to 15 s (8 bands, 1,840 irreducible k-points) on 4 vCPUs, summing to 32 s.", "BoltzTraP2, band interpolation and Boltzmann transport (14 atoms, 8 bands, 5,494 irreducible k-points): 1.9 min on 32 vCPUs (AMD EPYC).", "Together these used 4.5 vCPU-hours."]}}